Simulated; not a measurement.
{"material": "Pm-3m SrZrO₃(100) on Fd-3m ZnGa₂O₄(100)", "family": "junctions of semiconductors and insulators", "design": {"substrate": "ZnGa2O4", "film": "SrZrO3 Pm-3m", "fit": 1}, "method": "One abrupt interface between two stoichiometric slabs in vacuum, at 0 K, with the film strained to the substrate. Indices are on the axes of each space group's standard setting. Each crystal was relaxed beforehand in r²SCAN+rVV10 in VASP. The learned potential PET-MAD ranked its faces and endings, and with D3 chose the arrangement, and but for magnetic metals and some other magnets set the film's thinning and inner displacements and each slab's far face, which DFT holds as they are. r²SCAN+rVV10 in our DFT code (PAW, 480 eV, dipole correction) relaxed up to 6 Å on each side of the interface, and the same atoms of each slab alone, for up to three pairs of endings. The values are those of the pair with the highest work of separation less the cost of its two cuts, which is the potential's less what the bare slabs gain in DFT. Band edges are those of the unstrained bulk crystals in HSE06, plus any spin–orbit shift from r²SCAN in VASP, lined up by the atoms' potentials in each slab's middle, and followed to the interface along any field there.", "check_against_measurements": {"summary": "The valence offsets were compared with published measurements on 103 pairs, whatever face was measured, and the conduction offsets on 40, many of them derived from measured gaps. They were 0.91 and 0.93 eV off (root mean square). Half of the valence offsets were within 0.38 eV, but 19 missed by over 1 eV, and the worst by 3.9 eV. Sorted afterwards, those with a face that is said to be made neutral by a partly filled plane, or with a warning of a field, did no better than predicting no change, and those with a gap of over 6 eV were about 1.2 eV off. The work and the dipole are unchecked. About a fifth of the library was added after this comparison: most of its magnets, ordered alloys and semimetals, every crystal of over 24 atoms, and those with Pr, Nd or a noble gas.", "properties": {"valence offset": {"bar": "missed, with a mean error in a change of 0.92 eV, against a bar of 0.35 and 1.76 for predicting no change", "least_change_taken_as_resolved": "0.95 eV"}, "conduction offset": {"bar": "missed, with a mean error in a change of 0.70 eV, against a bar of 0.35 and 1.42 for predicting no change", "least_change_taken_as_resolved": "0.95 eV"}}}, "known_limit": "Our DFT code often warns that a k-mesh, which is shifted off Γ, lacks the crystal's symmetry. For 107 bulk crystals with that warning, the HSE06 gaps were within 0.1 eV of VASP's. Its effect on the slabs is untested.", "warnings": ["Nothing tests how far the two crystals would react in time, or whether this interface could be grown. Other faces, endings or oxygen contents can give very different values."], "caution": "Some of these results are doubtful; see the notes after them.", "substrate": {"formula": "ZnGa2O4", "space_group": "Fd-3m", "lattice_lengths_A": [8.322, 8.322, 8.322], "face": "(100)", "cells_in_the_ending": 1, "outer_planes_before_relaxing": "GaO₂, Zn at 1.1 Å, Ga₂O₄ at 2.2 Å (the cut goes through a plane of Ga₂O₄, and leaves it partly filled, with GaO₂)", "on_the_relaxed_bare_face": "each element's outermost atom lies at a depth of 0.0 Å for O, 0.4 Å for Ga and 1.0 Å for Zn", "hse06_gap_eV": 4.42, "r2scan_rvv10_gap_without_spin_orbit_coupling_eV": 3.2, "spin_orbit_coupling_included": true, "bare_ionisation_energy_eV": 9.75, "bare_electron_affinity_eV": 5.33}, "film": {"formula": "SrZrO3", "space_group": "Pm-3m", "lattice_lengths_A": [4.14, 4.14, 4.14], "face": "(100)", "cells_in_the_ending": 1, "outer_planes_before_relaxing": "ZrO₂, SrO at 2.1 Å", "on_the_relaxed_bare_face": "each element's outermost atom lies at a depth of 0.0 Å for O, 0.2 Å for Zr and 2.0 Å for Sr", "note": "The lattice lengths are the unstrained crystal's, and the bare levels the strained film's.", "hse06_gap_eV": 4.85, "r2scan_rvv10_gap_without_spin_orbit_coupling_eV": 3.9, "spin_orbit_coupling_included": true, "bare_ionisation_energy_eV": 5.94, "bare_electron_affinity_eV": 1.1}, "fit": "2 cells of SrZrO₃(100) on 1 of ZnGa₂O₄(100), with [01-1] along [011], in 34.6 Å² and 113 atoms; the film is strained by +0.5% and +0.5% in the plane and +0.0% along its normal", "values": {"valence_offset_eV": 1.64, "conduction_offset_eV": 2.07, "work_of_separation_J_per_m2": 2.06, "shortest_distance_across_A": 1.88, "interface_dipole_eV": -2.17, "alignment": "staggered (type II), with the lower conduction edge in ZnGa₂O₄ and the higher valence edge in SrZrO₃"}, "standard_errors": {"work_of_separation_J_per_m2": 0.12, "valence_offset_eV": 0.5, "conduction_offset_eV": 0.5, "interface_dipole_eV": 0.09, "shortest_distance_across_A": 0.03}, "definitions": {"valence_offset_eV": "The film's valence edge less the substrate's.", "conduction_offset_eV": "The film's conduction edge less the substrate's.", "work_of_separation_J_per_m2": "The energy to part the interface into two relaxed slabs, with the film still strained.", "shortest_distance_across_A": "The shortest distance between an atom of the substrate and one of the film.", "interface_dipole_eV": "How far joining raises the film's levels against the substrate's, from where a common vacuum level puts them.", "standard_errors": "Rough allowances for tied endings, a field in a slab, charge in r²SCAN's bands or a semimetal's gap on the k-mesh. They aren't statistical, and leave out the method's own error."}, "search": ["the learned potential PET-MAD, with D3's dispersion, relaxed 32 placings of 4 pairs of endings, and has a work of separation of 2.14 J/m² for this one", "ZnGa₂O₄ ends, before relaxing and in one cell of its face, in GaO₂, Zn at 1.1 Å, Ga₂O₄ at 2.2 Å (the cut goes through a plane of Ga₂O₄, and leaves it partly filled, with GaO₂)", "SrZrO₃ ends, before relaxing and in one cell of its face, in ZrO₂, SrO at 2.1 Å"], "other_endings": ["in the same DFT with ZnGa₂O₄ ending in another arrangement of the same planes, which ranks 0.16 J/m² behind: valence offset +2.48 eV, conduction offset +2.91 eV, dipole −0.63 eV and work of separation 1.89 J/m², with a bare ionisation energy of 9.06 eV for ZnGa₂O₄ and O–Ga nearest across (its joined cell's furthest atom, of Zn, moved 0.58 Å)", "in the same DFT with SrZrO₃ ending in SrO, ZrO₂ at 2.1 Å, which ranks 0.20 J/m² behind: valence offset +2.64 eV, conduction offset +3.07 eV, dipole −1.98 eV and work of separation 1.82 J/m², with a bare ionisation energy of 5.13 eV for SrZrO₃ and O–Ga nearest across (its joined cell's furthest atom, of O, moved 0.67 Å)", "another pair of endings ties with the first, in this ranking or in the potential's alone, so its values could have come first"], "bonding": "shortest distance across 1.88 Å (O–Ga, the film's atom first); contacts within 1.17 times their covalent radii and 0.7 Å of both atoms' shortest: O–Ga 5.8 per nm² at 1.88–2.16 Å, Zr–O 5.8 per nm² at 2.07–2.16 Å", "structure": {"cell_A": [[5.885, 0.0, 0.0], [0.0, 5.885, 0.0], [0.0, 0.0, 53.76]], "symbols": "O O Ga Zn O O Ga Ga O O Zn O O Ga Ga O O Zn O O Ga Ga O O Zn O O Ga Ga O O Zn O O Ga Ga O O Zn O O Ga Ga O O Zn O O Ga Ga O O Zn O O Ga Ga O O Zn Ga O O Sr O Zr O O Sr O Zr O O Sr O Zr O O Sr O Zr O O Sr O Zr O O Sr O Zr O O Sr O Zr O O Sr O Zr O O Sr O Zr O O Sr O Zr O O", "substrate_atoms": 63, "positions_from_the_learned_potential_A": [[4.22, 3.88, 7.27], [1.43, 2.68, 7.25], [5.84, 3.44, 7.61], [2.92, 3.0, 8.31], [5.83, 1.24, 9.41], [0.06, 4.54, 9.36], [4.43, 5.83, 9.56], [1.42, 0.06, 9.61], [2.9, 4.62, 9.61], [2.95, 1.31, 9.53], [0.01, 2.87, 10.54], [1.61, 0.03, 11.54], [4.27, 5.87, 11.51], [2.96, 1.48, 11.57], [2.93, 4.42, 11.59], [4.28, 2.95, 11.66], [1.61, 2.94, 11.67], [5.87, 0.0, 12.65], [2.94, 4.28, 13.56], [2.94, 1.61, 13.56], [1.47, 2.94, 13.66], [4.41, 2.94, 13.66], [-0.0, 1.61, 13.75], [-0.0, 4.28, 13.75], [2.94, -0.0, 14.7], [4.55, 2.94, 15.64], [1.34, 2.94, 15.64], [-0.0, 4.41, 15.74], [-0.0, 1.47, 15.74], [1.34, -0.0, 15.83], [4.55, -0.0, 15.83], [2.94, 2.94, 16.78], [-0.0, 1.34, 17.72], [-0.0, 4.55, 17.72], [4.41, -0.0, 17.82], [1.47, -0.0, 17.82], [2.94, 4.55, 17.91], [2.94, 1.34, 17.91], [0.0, 2.94, 18.86], [1.61, -0.0, 19.8], [4.28, -0.0, 19.8], [2.94, 1.47, 19.9], [2.94, 4.41, 19.9], [4.28, 2.94, 19.99], [1.61, 2.94, 19.99], [5.88, 0.01, 20.88], [2.95, 4.28, 21.92], [2.94, 1.6, 21.92], [1.48, 2.96, 21.96], [4.41, 2.93, 21.95], [0.02, 1.61, 22.04], [5.88, 4.28, 22.01], [2.99, 0.0, 23.1], [4.6, 2.95, 24.0], [1.27, 2.98, 23.95], [5.83, 4.47, 23.92], [0.03, 1.44, 23.97], [1.32, 5.81, 24.32], [4.66, 0.05, 24.11], [2.96, 3.02, 25.07], [1.89, 5.77, 26.24], [3.24, 4.56, 26.2], [2.21, 1.69, 26.18], [1.75, 4.97, 46.24], [1.38, 1.65, 46.51], [1.6, 1.88, 44.49], [3.05, 3.28, 44.42], [0.06, 3.26, 44.44], [1.67, 4.94, 42.33], [1.5, 1.74, 42.38], [1.57, 1.86, 40.33], [3.04, 3.33, 40.33], [0.1, 3.33, 40.33], [1.57, 4.8, 38.26], [1.57, 1.86, 38.26], [1.57, 1.86, 36.19], [3.04, 3.33, 36.19], [0.1, 3.33, 36.19], [1.57, 4.8, 34.12], [1.57, 1.86, 34.12], [1.54, 1.87, 32.07], [2.77, 3.59, 31.95], [5.67, 3.02, 32.16], [1.59, 4.99, 30.04], [1.16, 1.56, 30.06], [1.64, 2.05, 28.12], [2.98, 3.38, 28.69], [5.8, 3.1, 28.02], [4.69, 2.03, 46.24], [4.33, 4.59, 46.51], [4.55, 4.82, 44.49], [0.11, 0.34, 44.42], [3.0, 0.32, 44.44], [4.61, 2.0, 42.33], [4.44, 4.69, 42.38], [4.52, 4.8, 40.33], [0.1, 0.38, 40.33], [3.04, 0.38, 40.33], [4.52, 1.86, 38.26], [4.52, 4.8, 38.26], [4.52, 4.8, 36.19], [0.1, 0.38, 36.19], [3.04, 0.38, 36.19], [4.52, 1.86, 34.12], [4.52, 4.8, 34.12], [4.56, 4.82, 32.04], [0.4, 0.08, 32.29], [3.3, 0.64, 32.02], [4.53, 1.86, 30.01], [4.92, 4.98, 30.0], [4.5, 4.75, 27.97], [0.4, 5.83, 27.37], [3.12, 0.4, 28.39]], "relaxed_positions_A": [[4.22, 3.88, 7.27], [1.43, 2.68, 7.25], [5.84, 3.44, 7.61], [2.92, 3.0, 8.31], [5.83, 1.24, 9.41], [0.06, 4.54, 9.36], [4.43, 5.83, 9.56], [1.42, 0.06, 9.61], [2.9, 4.62, 9.61], [2.95, 1.31, 9.53], [0.01, 2.87, 10.54], [1.61, 0.03, 11.54], [4.27, 5.87, 11.51], [2.96, 1.48, 11.57], [2.93, 4.42, 11.59], [4.28, 2.95, 11.66], [1.61, 2.94, 11.67], [5.87, 0.0, 12.65], [2.94, 4.28, 13.56], [2.94, 1.61, 13.56], [1.47, 2.94, 13.66], [4.41, 2.94, 13.66], [0.0, 1.61, 13.75], [0.0, 4.28, 13.75], [2.94, 0.0, 14.7], [4.55, 2.94, 15.64], [1.34, 2.94, 15.64], [0.0, 4.41, 15.74], [0.0, 1.47, 15.74], [1.34, 0.0, 15.83], [4.55, 0.0, 15.83], [2.94, 2.94, 16.78], [0.0, 1.34, 17.72], [0.0, 4.55, 17.72], [4.41, 0.0, 17.82], [1.47, 0.0, 17.82], [2.94, 4.55, 17.91], [2.94, 1.34, 17.91], [0.0, 2.94, 18.86], [1.61, 0.0, 19.8], [4.28, 0.0, 19.8], [2.94, 1.47, 19.9], [2.94, 4.41, 19.9], [4.28, 2.94, 19.99], [1.61, 2.94, 19.99], [5.88, 0.02, 20.91], [2.95, 4.29, 21.9], [2.94, 1.6, 21.91], [1.47, 2.96, 21.96], [4.41, 2.92, 21.98], [0.02, 1.62, 22.04], [5.86, 4.28, 22.0], [2.98, -0.0, 23.13], [4.6, 2.94, 24.01], [1.28, 3.0, 23.9], [5.83, 4.49, 23.91], [0.07, 1.44, 24.0], [1.32, 5.81, 24.28], [4.66, 0.07, 24.09], [2.94, 2.98, 25.06], [1.89, 5.78, 26.34], [3.21, 4.55, 26.14], [1.94, 1.74, 26.1], [1.61, 5.01, 46.19], [1.24, 1.68, 46.46], [1.46, 1.91, 44.44], [2.91, 3.32, 44.37], [-0.08, 3.3, 44.39], [1.53, 4.98, 42.28], [1.36, 1.78, 42.33], [1.43, 1.89, 40.28], [2.9, 3.36, 40.28], [-0.04, 3.36, 40.28], [1.43, 4.83, 38.21], [1.43, 1.89, 38.21], [1.43, 1.89, 36.14], [2.9, 3.36, 36.14], [-0.04, 3.36, 36.14], [1.43, 4.83, 34.07], [1.43, 1.89, 34.07], [1.4, 1.9, 32.03], [2.65, 3.61, 31.9], [5.54, 3.07, 32.05], [1.45, 5.01, 30.03], [1.05, 1.57, 30.0], [1.48, 2.09, 28.08], [2.83, 3.4, 28.65], [5.6, 3.07, 28.02], [4.55, 2.07, 46.19], [4.19, 4.63, 46.46], [4.4, 4.85, 44.44], [-0.04, 0.38, 44.37], [2.86, 0.36, 44.39], [4.47, 2.03, 42.28], [4.3, 4.72, 42.33], [4.37, 4.83, 40.28], [-0.04, 0.42, 40.28], [2.9, 0.42, 40.28], [4.37, 1.89, 38.21], [4.37, 4.83, 38.21], [4.37, 4.83, 36.14], [-0.04, 0.42, 36.14], [2.9, 0.42, 36.14], [4.37, 1.89, 34.07], [4.37, 4.83, 34.07], [4.41, 4.85, 32.0], [0.24, 0.12, 32.23], [3.14, 0.66, 31.96], [4.39, 1.86, 29.99], [4.74, 5.09, 29.93], [4.4, 4.75, 27.92], [0.27, 5.76, 27.29], [2.89, 0.39, 28.2]], "largest_force_eV_per_A": 0.065}, "notes_on_the_results": {"warnings": ["ZnGa₂O₄'s bare levels, and so the dipole, are those of its partly filled plane, and may be far from a real surface's. So may the line-up, where the crystals hardly bond."]}, "run_times": ["structure search with the learned potential PET-MAD and D3 (113 atoms): 316 s on 16 vCPUs (AMD EPYC).", "r²SCAN+rVV10 potentials and edges of a bulk crystal in our DFT code, 2 runs (5 to 14 atoms): 4 s each on 16 vCPUs (AMD EPYC).", "HSE06 band edges of a bulk crystal in our DFT code, 2 runs (5 to 14 atoms): 7 to 18 s each on 16 vCPUs (AMD EPYC, Intel Xeon).", "r²SCAN+rVV10 relaxation of a slab in our DFT code, 7 runs (50 to 113 atoms): 42 to 780 s each on 16 vCPUs (AMD EPYC).", "r²SCAN+rVV10 single point of a slab in our DFT code, 7 runs (50 to 113 atoms): 29 to 130 s each on 16 vCPUs (AMD EPYC, Intel Xeon)."]}